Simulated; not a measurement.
{"series": "Adsorption of the hydrogen halides on α-cristobalite SiO₂(101) with 4.9 Si–CH₃ per nm², beyond DFT", "what_changes": "the halogen", "about": "These values are gathered from the members' own records, and the series may have further members that aren't given here. A pair of members is compared in the methods that have both. The methods disagree on it if two put it in opposite orders, each by more than any stated margin, and it's otherwise too close to tell if one is within that margin. Signs are counted likewise. A percentage is null where the mean size is within the margin. Agreement between methods doesn't show that they're right.", "quantities": [{"quantity": "adsorption energy, in eV", "methods_and_checks": ["Plane-wave PAW DFT, with one adsorbate in a periodic slab's cell. A learned potential proposed the poses, r²SCAN+rVV10 relaxed the best, and the other functionals took its lowest structure, which they relaxed again on metals and left as it was elsewhere, so another form may be lower in them. Each value is for the lowest structure found in which the adsorbate stays whole, counted from the clean slab and the free adsorbate, and is negative for binding. A member that reacted in every start, or in effect in its lowest structure, is missing. Reactions weren't searched for and no barrier was calculated, so a member with no remark on a lower product may be only metastable too. Members can also differ in their cell, as each one's coverage shows, and unlike surfaces in their slab's thickness and in how fully they're ended. The methods beyond DFT are single points on r²SCAN+rVV10's structures. The RPA takes the whole slab and PBEsol's orbitals, and rSE adds renormalised single excitations. A CCSD(T)-corrected value is RPA+rSE's on the slab, or failing that r²SCAN+rVV10's, plus CCSD(T)'s difference from it on a capped cluster."], "members": [{"member": "HF", "note": "0.6 per nm²; hydrogen-bonded; in r²SCAN+rVV10 its class is unchecked against measurements; in CCSD(T) its class is unchecked against measurements", "CCSD(T)-corrected": -0.37, "RPA+rSE": -0.42, "RPA": -0.31, "r²SCAN+rVV10": -0.47, "rev-vdW-DF2": -0.4, "RPBE-D3": -0.36, "HSE06-D3": -0.38, "ωB97M-V": -0.42}, {"member": "HCl", "note": "0.6 per nm²; hydrogen-bonded; in r²SCAN+rVV10 its class is unchecked against measurements; in CCSD(T) its class is unchecked against measurements", "CCSD(T)-corrected": -0.28, "RPA+rSE": -0.29, "RPA": -0.21, "r²SCAN+rVV10": -0.33, "rev-vdW-DF2": -0.31, "RPBE-D3": -0.32, "HSE06-D3": -0.34, "ωB97M-V": -0.3}], "agreement": {"margin": 0.05, "all methods": {"on_each_member's_sign": {"agree": 2, "disagree": 0}, "on_each_pair's_order": {"agree": 0, "disagree": 0, "too_close_to_tell": 1}}, "RPA+rSE against CCSD(T)-corrected": {"on_each_member's_sign": {"agree": 2, "disagree": 0}, "on_each_pair's_order": {"agree": 1, "disagree": 0}, "mean_difference": -0.03, "mean_absolute_difference_as_percent_of_the_mean_size": 9.2, "mean_absolute_difference_in_changes_between_members_as_percent_of_their_mean_size": 44.4}, "RPA against CCSD(T)-corrected": {"on_each_member's_sign": {"agree": 2, "disagree": 0}, "on_each_pair's_order": {"agree": 1, "disagree": 0}, "mean_difference": 0.065, "mean_absolute_difference_as_percent_of_the_mean_size": 20.0, "mean_absolute_difference_in_changes_between_members_as_percent_of_their_mean_size": 11.1}, "r²SCAN+rVV10 against CCSD(T)-corrected": {"on_each_member's_sign": {"agree": 2, "disagree": 0}, "on_each_pair's_order": {"agree": 1, "disagree": 0}, "mean_difference": -0.075, "mean_absolute_difference_as_percent_of_the_mean_size": 23.1, "mean_absolute_difference_in_changes_between_members_as_percent_of_their_mean_size": 55.6}, "rev-vdW-DF2 against CCSD(T)-corrected": {"on_each_member's_sign": {"agree": 2, "disagree": 0}, "on_each_pair's_order": {"agree": 1, "disagree": 0}, "mean_difference": -0.03, "mean_absolute_difference_as_percent_of_the_mean_size": 9.2, "mean_absolute_difference_in_changes_between_members_as_percent_of_their_mean_size": 0.0}, "RPBE-D3 against CCSD(T)-corrected": {"on_each_member's_sign": {"agree": 2, "disagree": 0}, "on_each_pair's_order": {"agree": 0, "disagree": 0, "too_close_to_tell": 1}, "mean_difference": -0.015, "mean_absolute_difference_as_percent_of_the_mean_size": 7.7, "mean_absolute_difference_in_changes_between_members_as_percent_of_their_mean_size": 55.6}, "HSE06-D3 against CCSD(T)-corrected": {"on_each_member's_sign": {"agree": 2, "disagree": 0}, "on_each_pair's_order": {"agree": 0, "disagree": 0, "too_close_to_tell": 1}, "mean_difference": -0.035, "mean_absolute_difference_as_percent_of_the_mean_size": 10.8, "mean_absolute_difference_in_changes_between_members_as_percent_of_their_mean_size": 55.6}, "ωB97M-V against CCSD(T)-corrected": {"on_each_member's_sign": {"agree": 2, "disagree": 0}, "on_each_pair's_order": {"agree": 1, "disagree": 0}, "mean_difference": -0.035, "mean_absolute_difference_as_percent_of_the_mean_size": 10.8, "mean_absolute_difference_in_changes_between_members_as_percent_of_their_mean_size": 33.3}}}]}